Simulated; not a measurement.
{"reaction": "RhCl3 + SiH2 → Rh(SiH2Cl)Cl2", "what": "Insertion in the gas: SiH2 inserts into the Rh–Cl bond.", "about": "One reaction of two uncharged molecules in the gas. The first is a precursor for atomic layer or chemical vapour deposition, a fragment of one or the product of its earlier exchanges, and the other a co-reactant, etchant, by-product or radical that it may meet. Such reactions run where doses overlap, and are only analogues of those on a surface. The reaction was listed by rule, so the same pair may react faster in another way, and its molecules may never have been made. Each is taken as a monomer, though some, such as BH3 and many of Al's, dimerise. Formulas show which atoms are joined, and no multiple bonds.", "method": {"program": "PySCF 2.15.1, in Gaussian basis sets with density fitting. Elements beyond Kr have scalar-relativistic core potentials, and lighter ones no relativity.", "search": "The learned potential OrbMol-v2 searched each molecule's shapes, conformers and spins. It sought the path from random guesses with the bonds half made, and by drawing the free molecules together, and followed each saddle down on both sides. Isomers of one complex are taken to interconvert freely.", "structures": "The lowest few forms of each molecule and the lowest path's saddles were relaxed in ωB97X-D3(BJ), in def2-TZVP with def2-SVP on C and H. So were that path's intermediates, and the reactants' complex and the deepest one where the potential binds them by over 34 kJ/mol, in one whole spin. That functional also gave the harmonic vibrations (by finite differences), the dipoles, the Mayer bond orders and the Hirshfeld charges, whose free atoms are spherical, spin-restricted Hartree–Fock ones.", "energies": "Single points on those structures in def2-TZVPD, with no counterpoise correction. ωB97M-V is the main method, and each molecule has the spin that is lowest in it. Open shells are unrestricted, and so is a singlet saddle, pair's complex or molecule with a partly filled d shell, where ωB97X-D3(BJ) finds that lower. Those states were tested for stability only in that functional, from which the others start. The d⁰ molecules of Cr, Ru and Os were tested too, unless a doubt says otherwise, but are taken as open shells only where all four functionals prefer that by 8 kJ/mol or more, since exact exchange favours it. Other singlet molecules are restricted and untested. r²SCAN has no exact exchange, and usually puts barriers too low. Spin–orbit coupling is left out, but for the levels of free O, OH and halogen atoms, which are from separate first-order PBE0 runs in our DFT code.", "CCSD(T)": "On restricted Hartree–Fock orbitals with a frozen core, in def2-TZVPP, plus MP2's change on going to def2-QZVPP. It isn't extrapolated to a complete basis. Transition metals' outer s and p shells, and the d shells of Ga to Br and In to I, are correlated in these valence bases with no counterpoise correction, which overbinds their saddles and complexes (by up to 26 kJ/mol, or 39%, in a few tests in MP2).", "thermal_terms": "Ideal gases at 1 bar, of rigid rotors with unscaled harmonic vibrations, each in one conformer. The entropy of modes under about 100 cm⁻¹ is damped by Grimme's formula. All the methods share these terms.", "rates": "Transition-state theory from the free reactants over each saddle, with Eckart's tunnelling. That is in series with their meeting, as hard spheres 5 Å across, and with the products' parting, by detailed balance with such a meeting (or for a single product, with its falling apart at kT/h). They're forward rates, in the limit of high pressure, with any complex in a steady state. An error of 10 kJ/mol changes one eightfold at 300 °C. The shared entropies' error can be tenfold too, and isn't in the spread."}, "known_errors": ["Against measurements on small molecules, ωB97M-V missed three of our five marks. Its reaction enthalpies are off by 7 kJ/mol on average (8%) in 27 cases with no transition metal, which passed, and by 20 (24%) in 14 with one, which missed. Its 16 rates of abstraction are off threefold on average, which passed. Its 12 other rates are off twentyfold, and their changes between like cases by 106%, which missed. The worst are its only two of transition metals: Ti(NMe2)4 with NH3 is ten million times too slow, for no known reason, and Fe(CO)4 with H2, which changes spin, 20,000 times too fast. Its 20 activation energies are off by 7 kJ/mol (42%), which missed. In that order CCSD(T), which lacks that Ti case, is off by 6%, 16%, elevenfold, eightfold and 21%. Four more cases have no calculated rate. Nearly all the rates are of silanes and germanes, and none is of Mo, W, Ru, Rh or Ir, nor of an exchange between centres, a silylation, an addition to an oxo or a transfer of O.", "In 47 random cases with a rate, most of them small, a separate search from other random starts gave one over ten times higher in 1 (2%), by 300,000 times, and over ten times lower in 2.", "DFT refines only the potential's lowest saddle for a stage, unless that fails. "], "molecules": {"RhCl3": {"spin": "singlet", "other_spins_over_it_kJ_mol": {"triplet": {"ωB97M-V": 8.6, "PW6B95-D3(BJ)": -3.1, "PBE0-D3(BJ)": -10.5, "r²SCAN-D4": -22.6}, "quintet": {"ωB97M-V": 30.4, "PW6B95-D3(BJ)": 22.2, "PBE0-D3(BJ)": 11.1, "r²SCAN-D4": -10.9}}, "reacting_bonds": ["Rh–Cl 2.16 Å, order 1.09"], "charges_e": ["Rh +0.47"], "dipole_D": 2.44, "symmetry_number": 3}, "SiH2": {"spin": "singlet", "dipole_D": 0.27, "symmetry_number": 2}, "Rh(SiH2Cl)Cl2": {"spin": "triplet", "other_spins_over_it_kJ_mol": {"singlet": {"ωB97M-V": 5.0, "PW6B95-D3(BJ)": 7.6, "PBE0-D3(BJ)": 12.4, "r²SCAN-D4": 13.7}}, "reacting_bonds": ["Rh–Si 2.34 Å, order 0.88", "Si–Cl 2.05 Å, order 1.15"], "charges_e": ["Rh +0.38", "Si +0.24"], "dipole_D": 1.75, "symmetry_number": 1}}, "the_parted_bond_in_the_product": "Rh–Cl 3.43 Å, order 0.05", "reaction_enthalpy_at_298_K_kJ_mol": {"ωB97M-V": -409.5, "PW6B95-D3(BJ)": -413.8, "PBE0-D3(BJ)": -427.0, "r²SCAN-D4": -423.9, "CCSD(T)": -403.1, "range": "23.9 kJ/mol, 6% of their mean size", "signs": "agree"}, "of_which_zero_point_kJ_mol": 17.8, "reaction_entropy_at_298_K_J_mol_K": -141.2, "ωB97M-V_reaction_free_energy_at_1_bar_kJ_mol": {"100 °C": -356.3, "200 °C": -341.4, "300 °C": -326.6, "400 °C": -311.8}, "paths": [{"whole_spin": "singlet", "tries": 64, "path": "The lowest found. A lower one may exist.", "stages": [{"no_barrier": "On the potential the free reactants can fall together into an intermediate with both the old and the new bonds with no barrier. ωB97X-D3(BJ) single points at 21 places on that approach, from +1 to -454 kJ/mol over those molecules in their lowest spins, show none over 4 kJ/mol, though one between two of them wouldn't show, and that functional and basis tend to bind more than ωB97M-V does."}, {"saddle_between": "an intermediate with both the old and the new bonds and the product, by descents in DFT", "imaginary_mode_cm-1": "51i", "enthalpy_over_the_free_reactants_at_298_K_kJ_mol": {"ωB97M-V": -404.9, "PW6B95-D3(BJ)": -407.2, "PBE0-D3(BJ)": -414.6, "r²SCAN-D4": -412.4, "CCSD(T)": -401.6, "range": "13.0 kJ/mol, 3% of their mean size", "signs": "agree"}, "of_which_zero_point_kJ_mol": 17.4, "entropy_at_298_K_J_mol_K": -164.8, "parting": ["Rh–Cl 2.94 Å, order 0.19"], "forming": ["Rh–Si 2.21 Å, order 1.06", "Si–Cl 2.08 Å, order 1.03"], "charge_on_the_first_reactants_atoms_e": -0.17, "structure_Å": "Rh 0.00 0.00 0.00; Cl 1.19 2.16 -1.60; Cl -0.01 -0.79 2.04; Cl -1.91 1.08 -0.02; Si 1.00 1.92 0.45; H 2.35 1.75 1.03; H 0.26 3.04 1.06"}], "lowest_complexes_found": [{"what": "an intermediate with both the old and the new bonds", "enthalpy_over_the_free_reactants_at_298_K_kJ_mol": {"ωB97M-V": -404.3, "PW6B95-D3(BJ)": -408.4, "PBE0-D3(BJ)": -413.8, "r²SCAN-D4": -413.1, "range": "9.5 kJ/mol, 2% of their mean size", "signs": "agree"}, "entropy_at_298_K_J_mol_K": -155.3, "parting": ["Rh–Cl 2.55 Å, order 0.38"], "forming": ["Rh–Si 2.19 Å, order 1.09", "Si–Cl 2.11 Å, order 0.94"], "charge_on_the_first_reactants_atoms_e": -0.21}]}, {"whole_spin": "triplet", "tries": 88, "path": "The lowest found. A lower one may exist.", "stages": [{"no_barrier": "On the potential the free reactants can fall together into the product with no barrier. ωB97X-D3(BJ) single points at 17 places on that approach, from -2 to -455 kJ/mol over those molecules in their lowest spins, show none over 4 kJ/mol, though one between two of them wouldn't show, and that functional and basis tend to bind more than ωB97M-V does."}]}], "rates": {"whole_spin": "singlet", "°C": [100, 200, 300, 400], "log10_rate_constant_cm3_per_molecule_and_s": {"ωB97M-V": [-9.4, -9.3, -9.3, -9.2], "PW6B95-D3(BJ)": [-9.4, -9.3, -9.3, -9.2], "PBE0-D3(BJ)": [-9.4, -9.3, -9.3, -9.2], "r²SCAN-D4": [-9.4, -9.3, -9.3, -9.2], "CCSD(T)": [-9.4, -9.3, -9.3, -9.2], "range": [0.0, 0.0, 0.0, 0.0]}, "ωB97M-V_log10_chance_per_collision": [0.0, 0.0, 0.0, 0.0], "ωB97M-V_limited_at_300_°C_by": "the reactants' meeting, so this is only a ceiling, and the need to line up can make the real rate far lower", "ωB97M-V_tunnelling_factor_at_the_highest_saddle": [1.0, 1.0, 1.0, 1.0]}, "doubts": ["A single product has to lose its energy in collisions, so at a reactor's low pressure the rate can be far lower, or the product may fall apart in another way.", "Some of these results are doubtful; see the notes after them."], "notes_on_the_results": {"doubts": ["RhCl3 is lower as a triplet in PW6B95-D3(BJ) (3 kJ/mol) and PBE0-D3(BJ) (10 kJ/mol) and r²SCAN-D4 (23 kJ/mol), but every method's values are for the singlet.", "RhCl3 is lower as a quintet in r²SCAN-D4 (11 kJ/mol), but every method's values are for the singlet.", "The rate is the singlet path's, which the products in their lowest spins can reach only by a change of spin. That crossing wasn't calculated, and can make it far slower, unless they can first form in that spin at little cost.", "Its highest saddle lies below the free reactants in electronic energy, where transition-state theory overstates the rate."]}, "run_times": ["search over shapes, conformers and spins, with the learned potential OrbMol-v2, 3 runs (3 to 7 atoms): 13 to 34 s each on 4 vCPUs (AMD EPYC, Intel Xeon).", "ωB97X-D3(BJ) relaxations and vibrations, and single points in four functionals, in PySCF, 2 runs (4 to 7 atoms): 2,170 to 3,663 s each on 16 vCPUs (AMD EPYC).", "ωB97X-D3(BJ) relaxations and vibrations, and single points in four functionals, in PySCF (3 atoms): 13 s on 4 vCPUs (AMD EPYC).", "search for a reaction's path, with the learned potential OrbMol-v2, 2 runs (7 atoms): 122 to 217 s each on 16 vCPUs (AMD EPYC).", "ωB97X-D3(BJ) single points along a path, in PySCF, 2 runs (7 atoms): 438 to 2,940 s each on 8 vCPUs (AMD EPYC, Intel Xeon).", "ωB97X-D3(BJ) saddle search and vibrations, and single points in four functionals, in PySCF (7 atoms): 700 s on 8 vCPUs (AMD EPYC).", "ωB97X-D3(BJ) relaxation of a complex, its vibrations, and single points in four functionals, in PySCF, 2 runs (7 atoms): 340 to 995 s each on 8 vCPUs (AMD EPYC).", "CCSD(T) in a triple-zeta basis, and MP2 in that and a quadruple-zeta one, in PySCF, 2 runs (4 to 7 atoms): 411 to 861 s each on 8 vCPUs (AMD EPYC).", "CCSD(T) in a triple-zeta basis, and MP2 in that and a quadruple-zeta one, in PySCF (3 atoms): 7 s on 4 vCPUs (AMD EPYC).", "CCSD(T) in a triple-zeta basis, and MP2 in that and a quadruple-zeta one, in PySCF (7 atoms): 4,697 s on 16 vCPUs (AMD EPYC)."]}